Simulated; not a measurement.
{"material": "amorphous As₄₄Ge₁₁Te₄₅", "family": "chalcogenide glasses", "design": {"Ge": 11, "As": 44, "Sb": 0, "Si": 0, "Ga": 0, "chalcogens": {"Te": 100}}, "nominal_atomic_percent": {"As": 44, "Ge": 11, "Te": 45.0}, "method": "One small cell of this glass, which a learned potential quenched from the melt. r²SCAN-D3 in the DFT code relaxed the atoms without spin, in a cell whose volume the potential had set, and HSE06 was run on the result. A gap lies between a cell's highest filled and lowest empty levels at Γ. The gap without tail states leaves about four orbitals per hundred atoms out of each band. The formation energy is from the elements' crystals, with no correction. The quench is many orders of magnitude faster than any real melt's, and the glass has no hydrogen or pores, so a deposited film may be denser or lighter. This composition may crystallise or unmix when it is really melted. In tests r²SCAN-D3 lowered the potential's resting cells by 20 to 75 meV/atom, so the potential's structures are approximate.", "check_against_measurements": "None of these values has been checked against measurements.", "atoms_in_the_cell": {"As": 36, "Ge": 9, "Te": 37}, "shows_crystalline_order": false, "formation_energy_ev_per_atom": 0.117, "r2scan_gap_ev": 0.178, "r2scan_gap_without_tail_states_ev": 1.001, "hse06_gap_ev": 0.256, "hse06_gap_without_tail_states_ev": 1.316, "relaxation": {"converged": true, "steps": 24, "energy_change_ev": -3.64, "largest_force_left_ev_per_angstrom": 0.051}, "structure_from_the_learned_potential": {"cubic_cell_side_angstrom": 13.745, "positions_angstrom": {"As": [[1.867, 11.087, 4.324], [1.212, 12.545, 8.401], [6.017, 10.759, 5.294], [0.293, 5.454, 6.354], [8.925, 8.945, 3.156], [11.827, 7.728, 8.471], [3.589, 10.559, 2.549], [4.805, 10.216, 9.511], [1.895, 4.492, 2.688], [5.162, 12.24, 3.506], [1.824, 0.396, 11.789], [11.518, 13.569, 12.86], [6.334, 2.933, 10.077], [10.74, 2.327, 6.594], [8.541, 1.293, 7.226], [2.942, 2.55, 5.987], [6.511, 8.691, 3.68], [13.592, 7.74, 10.259], [7.854, 8.844, 11.151], [4.04, 1.429, 12.373], [1.545, 1.11, 9.366], [8.483, 6.425, 11.458], [0.458, 2.177, 12.938], [9.882, 10.583, 0.035], [13.424, 10.53, 13.113], [3.712, 3.189, 3.66], [13.083, 12.311, 11.411], [0.495, 2.949, 6.169], [5.357, 8.782, 11.478], [3.123, 13.21, 4.609], [11.661, 0.271, 7.721], [11.909, 11.738, 0.918], [9.641, 12.21, 11.929], [12.247, 5.288, 8.062], [11.546, 9.106, 12.321], [4.424, 0.263, 0.835]], "Ge": [[13.541, 3.266, 3.788], [2.894, 1.107, 2.603], [8.633, 5.544, 5.227], [6.112, 3.964, 7.835], [3.944, 7.112, 1.149], [6.341, 5.209, 11.157], [9.63, 3.744, 3.07], [6.224, 12.236, 9.716], [3.292, 12.494, 7.062]], "Te": [[9.089, 11.47, 3.952], [13.625, 13.442, 6.112], [0.426, 1.159, 1.69], [6.235, 6.093, 4.167], [6.889, 2.666, 5.686], [8.845, 2.308, 9.707], [0.075, 5.125, 10.142], [6.7, 12.951, 12.129], [3.648, 4.677, 7.381], [12.325, 5.605, 4.365], [10.998, 1.606, 4.089], [2.703, 3.609, 13.033], [12.906, 9.512, 2.622], [12.739, 1.696, 9.655], [9.835, 8.017, 5.38], [5.56, 5.099, 0.008], [8.349, 11.811, 8.267], [2.758, 11.971, 0.526], [4.984, 0.314, 8.324], [7.967, 5.804, 7.903], [11.587, 7.542, 1.23], [8.116, 6.471, 0.321], [2.02, 7.768, 13.185], [8.685, 2.29, 13.44], [2.674, 6.832, 3.532], [11.256, 10.833, 10.17], [1.725, 8.228, 8.443], [0.008, 5.991, 0.163], [8.248, 12.42, 1.545], [13.402, 8.911, 6.726], [5.782, 9.116, 1.139], [2.705, 11.273, 10.616], [8.025, 9.019, 8.527], [7.502, 2.279, 2.214], [4.544, 6.719, 10.02], [10.811, 3.825, 0.59], [3.599, 9.909, 6.111]]}}, "structure_relaxed_by_dft": {"cubic_cell_side_angstrom": 13.745, "positions_angstrom": {"As": [[1.559, 11.052, 4.3], [0.919, 12.939, 8.529], [5.354, 10.014, 5.347], [0.43, 5.781, 6.221], [9.816, 8.915, 2.968], [11.707, 7.733, 8.288], [3.208, 10.335, 2.529], [5.211, 10.286, 9.418], [2.685, 4.163, 2.471], [4.935, 11.744, 3.658], [1.72, 0.243, 11.917], [11.099, 13.524, 12.691], [6.149, 3.246, 10.147], [10.595, 2.281, 6.685], [8.476, 1.434, 7.66], [3.069, 2.756, 6.343], [6.774, 8.802, 3.662], [13.417, 7.879, 10.086], [8.189, 8.868, 11.195], [3.919, 1.272, 12.542], [1.506, 1.345, 9.63], [8.683, 6.441, 11.478], [0.299, 2.051, 13.075], [9.504, 10.609, 0.155], [13.2, 10.529, 12.933], [4.0, 2.788, 3.993], [12.896, 12.468, 11.363], [0.657, 3.24, 6.096], [5.734, 9.081, 11.52], [3.081, 12.919, 4.872], [11.734, 0.402, 7.812], [11.661, 11.668, 0.732], [9.346, 11.986, 11.808], [12.266, 5.357, 7.731], [11.721, 9.051, 11.573], [4.154, 0.033, 0.945]], "Ge": [[0.593, 3.655, 3.671], [2.854, 0.828, 2.934], [8.923, 5.678, 5.3], [6.199, 4.343, 7.874], [4.181, 7.285, 0.786], [6.396, 5.461, 11.326], [9.296, 3.342, 3.326], [6.328, 12.481, 9.672], [3.208, 12.184, 8.008]], "Te": [[9.618, 11.343, 4.022], [13.74, 0.005, 6.214], [0.293, 1.37, 2.215], [6.643, 6.234, 3.955], [6.907, 2.72, 5.939], [8.705, 2.687, 9.992], [13.443, 5.205, 10.079], [6.919, 12.92, 12.221], [3.797, 5.154, 7.171], [12.698, 5.646, 4.006], [10.221, 1.026, 4.421], [2.365, 3.517, 12.659], [12.245, 8.916, 1.982], [12.674, 2.05, 9.739], [10.015, 8.197, 5.497], [5.431, 5.084, 0.061], [8.515, 12.097, 8.303], [2.309, 11.908, 0.599], [4.786, 0.573, 8.628], [8.187, 6.004, 7.954], [11.248, 6.21, 0.873], [8.497, 6.418, 0.382], [2.255, 8.033, 12.895], [8.602, 2.029, 13.593], [3.011, 6.673, 3.058], [11.731, 10.838, 9.676], [1.47, 9.135, 8.324], [0.584, 5.995, 13.468], [8.233, 12.229, 1.796], [13.07, 8.958, 6.428], [5.883, 9.284, 1.203], [3.095, 11.34, 10.662], [8.109, 9.255, 8.567], [7.023, 2.342, 2.118], [4.757, 7.065, 10.136], [10.883, 3.138, 1.012], [2.813, 9.146, 5.621]]}}, "run_times": ["a learned potential's quench at 0.5 K/ps in LAMMPS, 4 melts to a run, 4 runs (400 atoms): 6,968 to 7,817 s each on 4 vCPUs (AMD EPYC).", "a learned potential's quench of 6 small cells in LAMMPS (82 atoms): 326 s on 4 vCPUs (AMD EPYC).", "r²SCAN-D3 relaxation, 6 runs (81 to 82 atoms): 210 to 487 s each on 16 vCPUs (AMD EPYC, Intel Xeon).", "r²SCAN-D3 single point, 6 runs (81 to 82 atoms): 12 to 17 s each on 16 vCPUs (AMD EPYC, Intel Xeon).", "HSE06 single point, 6 runs (81 to 82 atoms): 49 to 57 s each on 16 vCPUs (AMD EPYC, Intel Xeon)."]}